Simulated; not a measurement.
{"formula": "Sr2Ge2S5", "space_group": "P2_1/c", "property": "orbital make-up of the electronic states", "method": {"name": "r²SCAN, with Löwdin's projections of the states", "program": "our DFT code", "known_error": "In our tests on 61 crystals, our DFT code and VASP agreed within 0.05 eV on a centre and 1 point on a share nine times in ten, but another choice of orbitals often changes a share by 10 to 60% of itself, and typically moves a centre by 0.1 eV, or by 0.3 for an early metal's d and 0.7 for a metal's p."}, "notes": ["Our DFT code projects the states on free atoms' orbitals, made orthogonal by Löwdin's method, and our own script averages over energy, so counts and shares are approximate.", "A shell's centre is the mean energy of the middle 80% of its filled states, over all its element's atoms, and its marks are the means around their 10% and 90% points. Its count includes its share of the bonds, so a formally empty shell has one too.", "Energies are from the valence-band top, and states are counted down to −17 eV. A shell may have gaps between its marks, so its centre is a mean and needn't be a level. Weight in a distant band can pull a mark far out, and the centre too.", "The shares of the highest filled and the lowest empty state are means over any states that are degenerate with them. Those within 0.3 eV can differ, since a flatter band nearby can outweigh that state.", "The rest of the states lies in shells that aren't named, such as most elements' outer s, or in no orbital, as between the atoms. Most metals' empty p shells aren't projected on, so their neighbours' counts and shares take in part of that weight.", "The empty d shell of Sr is projected on for the shares, and not for the counts.", "The d shell of Sr is wide enough to take in part of the neighbours' states, so its weight in the filled states can be too high.", "The remaining notes are on the crystal's structure and ground state.", "The gap in r²SCAN is typically 20 to 30% too narrow, by our tests."], "values": {"filled_shells": {"Ge 4s": {"electrons_per_atom": 1.3, "centre_eV": -9.16, "lower_mark_eV": -13.8, "upper_mark_eV": -4.4}, "Ge 4p": {"electrons_per_atom": 2.3, "centre_eV": null, "lower_mark_eV": null, "upper_mark_eV": -1.6}, "S 3p": {"electrons_per_atom": 4.9, "centre_eV": -1.87, "lower_mark_eV": -4.6, "upper_mark_eV": -0.5}}, "shares_within_0.3_eV_of_the_valence_band_top_percent": {"S 3p": 86, "Ge 4p": 6, "Sr 4d": 4, "Ge 4s": 2, "the rest": 2}, "shares_within_0.3_eV_of_the_conduction_band_bottom_percent": {"S 3p": 38, "Ge 4s": 32, "Ge 4p": 10, "Sr 4d": 9, "the rest": 10}, "shares_of_the_highest_filled_state_percent": {"S 3p": 93, "Sr 4d": 3, "Ge 4p": 2, "Ge 4s": 1, "the rest": 2}, "shares_of_the_lowest_empty_state_percent": {"Ge 4s": 41, "S 3p": 33, "Sr 4d": 11, "Ge 4p": 3, "the rest": 12}}, "structure": {"cell": {"a": 8.154, "b": 11.908, "c": 11.674, "beta": 130.03}, "sites": [["Sr", "4e", 0.0016, 0.1642, 0.4575], ["Sr", "4e", 0.4781, 0.6974, 0.5269], ["Ge", "4e", 0.1528, 0.0521, 0.16], ["Ge", "4e", 0.4812, 0.018, 0.6884], ["S", "4e", 0.0541, 0.2018, 0.2112], ["S", "4e", 0.0903, 0.0882, 0.9401], ["S", "4e", 0.2554, 0.5557, 0.9655], ["S", "4e", 0.3328, 0.512, 0.2916], ["S", "4e", 0.4907, 0.7054, 0.7985]], "relaxed_in": "r²SCAN", "starting_structure": "a guess, made by putting other elements into another crystal's structure, and relaxing or resizing it with learned potentials"}, "ground_state": {"method": "r²SCAN", "program": "our DFT code", "energy_above_hull_meV_per_atom": 0, "magnetic_order": "none"}, "notes_on_the_results": {"notes": ["Part of Ge 4p lies far down, among the s bands, which pull its lower mark down to −12.3 eV, and can pull its centre too, which comes out at −5.33 eV, so neither is given as a value."]}, "run_times": {"this_property": ["Our DFT code, r²SCAN single point with density of states, 2 runs (36 atoms, 3×3×3 k-mesh, 245-point k-mesh for the density of states): 2.1 to 2.2 min each on 16 vCPUs (AMD EPYC).", "Of these, the runs added for the analysis of the shells (methods run: r²SCAN) used 34 vCPU-minutes.", "Of these, the runs added for the analysis of the band edges (methods run: r²SCAN) used 35 vCPU-minutes.", "A calculation may also rest on runs that weren't added for it."]}}